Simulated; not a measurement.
{"material": "amorphous Si₈₀La₁₀Mg₁₀ oxide", "family": "silicate, aluminate and oxynitride glasses", "design": {"Al": 0, "Mg": 10, "Sr": 0, "La": 10, "Y": 0, "Sc": 0, "Ta": 0, "Ti": 0, "nitrogen": 0}, "nominal_atomic_percent": {"Si": 28.07, "La": 3.51, "Mg": 3.51, "O": 64.91}, "method": "One small cell of this glass, which a learned potential quenched from the melt. r²SCAN in the DFT code relaxed the atoms without spin, in a cell whose volume the potential had set, and HSE06 was run on the result. A gap lies between a cell's highest filled and lowest empty levels at Γ, so tail and defect states count. The formation energy is from the elements' crystals and O₂ and N₂ molecules, with no correction. The quench is many orders of magnitude faster than any real melt's, and the glass has no hydrogen or pores, so a deposited film may be denser or lighter. This composition may crystallise or unmix when it is really melted.", "check_against_measurements": "None of these values has been checked against measurements.", "atoms_in_the_cell": {"La": 2, "Mg": 3, "O": 52, "Si": 23}, "shows_crystalline_order": false, "formation_energy_ev_per_atom": -2.974, "r2scan_gap_ev": 4.787, "hse06_gap_ev": 5.978, "relaxation": {"converged": true, "steps": 7, "energy_change_ev": -0.095, "largest_force_left_ev_per_angstrom": 0.032}, "structure_from_the_learned_potential": {"cubic_cell_side_angstrom": 10.588, "positions_angstrom": {"La": [[5.496, 5.103, 5.272], [9.749, 0.968, 3.072]], "Mg": [[5.78, 8.347, 3.1], [8.669, 6.848, 4.536], [0.238, 8.792, 5.333]], "O": [[9.226, 4.996, 3.528], [6.819, 4.638, 8.608], [4.81, 9.119, 10.122], [8.296, 7.218, 0.479], [4.674, 3.888, 9.858], [8.456, 0.023, 7.172], [6.874, 10.488, 9.307], [4.494, 0.137, 8.083], [1.943, 7.599, 4.799], [2.738, 1.543, 3.423], [8.608, 3.029, 1.773], [4.612, 7.331, 4.316], [2.583, 2.374, 9.971], [9.245, 4.905, 0.024], [3.092, 7.252, 0.056], [7.449, 8.341, 7.927], [0.377, 6.764, 10.551], [10.047, 0.175, 1.034], [9.364, 9.488, 9.387], [0.628, 0.72, 9.224], [6.645, 10.0, 3.28], [3.742, 8.818, 6.378], [5.571, 0.069, 5.692], [9.19, 4.066, 7.701], [7.726, 1.148, 4.848], [4.011, 3.87, 4.094], [1.238, 9.163, 10.49], [4.907, 1.233, 10.39], [0.936, 3.009, 7.979], [3.317, 9.611, 3.924], [7.59, 6.274, 6.175], [1.717, 7.671, 2.102], [9.508, 7.87, 6.285], [8.207, 2.671, 9.716], [0.871, 10.476, 4.51], [1.144, 5.462, 3.448], [9.738, 2.037, 6.174], [0.205, 2.878, 3.446], [5.216, 6.476, 9.419], [0.12, 2.84, 0.017], [5.339, 1.663, 3.568], [9.148, 6.576, 8.588], [3.0, 0.675, 5.936], [7.146, 5.11, 1.673], [7.384, 7.225, 3.079], [7.005, 3.816, 3.989], [0.259, 4.351, 5.66], [10.248, 7.726, 3.744], [7.268, 2.391, 7.203], [4.016, 2.889, 1.597], [4.569, 4.922, 7.327], [5.667, 7.365, 1.219]], "Si": [[9.197, 3.333, 0.242], [0.121, 4.342, 4.022], [4.019, 2.563, 3.19], [7.834, 3.452, 8.326], [2.43, 0.342, 4.431], [4.229, 10.386, 6.554], [8.256, 1.389, 6.377], [8.409, 7.188, 7.256], [5.225, 4.97, 8.777], [7.937, 4.205, 2.785], [7.187, 6.724, 1.561], [4.668, 7.556, 10.46], [3.445, 8.268, 4.871], [10.393, 3.376, 6.871], [6.251, 0.567, 4.282], [1.594, 7.711, 0.48], [4.049, 2.601, 0.021], [1.091, 2.246, 9.426], [9.422, 6.424, 10.153], [10.579, 10.186, 10.23], [5.269, 10.537, 9.496], [1.082, 7.07, 3.437], [8.042, 9.739, 8.486]]}}, "structure_relaxed_by_dft": {"cubic_cell_side_angstrom": 10.588, "positions_angstrom": {"La": [[5.453, 5.077, 5.239], [9.744, 0.979, 3.097]], "Mg": [[5.774, 8.364, 3.103], [8.662, 6.859, 4.541], [0.29, 8.75, 5.343]], "O": [[9.233, 4.999, 3.525], [6.835, 4.641, 8.665], [4.827, 9.105, 10.111], [8.267, 7.222, 0.461], [4.679, 3.871, 9.867], [8.474, 0.059, 7.195], [6.866, 10.522, 9.287], [4.462, 0.112, 8.082], [1.968, 7.581, 4.775], [2.707, 1.513, 3.398], [8.642, 3.041, 1.771], [4.636, 7.313, 4.31], [2.589, 2.356, 9.95], [9.241, 4.922, 0.006], [3.073, 7.276, 0.04], [7.447, 8.373, 7.923], [0.353, 6.812, 10.555], [10.054, 0.226, 1.052], [9.352, 9.519, 9.415], [0.604, 0.744, 9.217], [6.672, 9.998, 3.315], [3.724, 8.784, 6.374], [5.572, 0.013, 5.718], [9.203, 4.078, 7.707], [7.707, 1.158, 4.874], [3.947, 3.838, 4.082], [1.229, 9.207, 10.517], [4.896, 1.211, 10.387], [0.947, 3.011, 7.957], [3.379, 9.599, 3.923], [7.579, 6.295, 6.183], [1.712, 7.678, 2.098], [9.5, 7.905, 6.279], [8.245, 2.668, 9.721], [0.888, 10.427, 4.479], [1.167, 5.436, 3.432], [9.729, 2.064, 6.164], [0.22, 2.87, 3.463], [5.2, 6.454, 9.417], [0.15, 2.877, 0.009], [5.298, 1.626, 3.616], [9.155, 6.607, 8.569], [3.0, 0.651, 5.915], [7.157, 5.112, 1.663], [7.377, 7.239, 3.07], [7.014, 3.803, 3.969], [0.251, 4.375, 5.657], [10.262, 7.691, 3.76], [7.279, 2.42, 7.231], [4.012, 2.853, 1.598], [4.597, 4.884, 7.332], [5.646, 7.359, 1.228]], "Si": [[9.22, 3.351, 0.242], [0.118, 4.341, 4.015], [3.998, 2.531, 3.193], [7.852, 3.469, 8.352], [2.442, 0.308, 4.409], [4.207, 10.351, 6.552], [8.249, 1.421, 6.39], [8.399, 7.217, 7.241], [5.232, 4.945, 8.779], [7.945, 4.206, 2.778], [7.181, 6.722, 1.56], [4.663, 7.54, 10.454], [3.47, 8.244, 4.856], [10.396, 3.392, 6.866], [6.24, 0.544, 4.321], [1.579, 7.738, 0.482], [4.047, 2.584, 0.016], [1.091, 2.27, 9.411], [9.408, 6.45, 10.142], [10.571, 10.23, 10.245], [5.264, 10.529, 9.476], [1.09, 7.043, 3.429], [8.042, 9.761, 8.489]]}}, "run_times": ["a learned potential's quench at 7 K/ps in LAMMPS, 4 melts to a run, 4 runs (399 atoms): 3,033 to 3,108 s each on 4 vCPUs (AMD EPYC).", "a learned potential's quench of 6 small cells in LAMMPS (80 atoms): 210 s on 4 vCPUs (AMD EPYC).", "r²SCAN relaxation, 6 runs (80 to 82 atoms): 30 to 78 s each on 16 vCPUs (Intel Xeon).", "r²SCAN single point, 6 runs (80 to 82 atoms): 9 to 14 s each on 16 vCPUs (Intel Xeon).", "HSE06 single point, 6 runs (80 to 82 atoms): 14 to 39 s each on 16 vCPUs (AMD EPYC, Intel Xeon)."]}